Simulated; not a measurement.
{"formula": "Ti3SnO7", "space_group": "P2_1/m", "property": "band gap", "method": {"name": "HSE06, without phonons or spin–orbit coupling, but for the values that name the coupling", "program": "dft", "known_error": "In our tests on 25 oxides of early transition metals to which it gave 2 to 4 eV, HSE06 missed the measured gap, mostly an edge of absorption, by 0.4 eV on average, and was usually too wide."}, "notes": ["HSE06's band edges were sought on its k-mesh, at points where the ground state's bands lie at or near their edges, and where its own levels pointed to a narrower gap. So a place that symmetry doesn't fix is usually taken from those bands, and is only rough.", "The change that spin–orbit coupling makes to the gap is from HSE06 made self-consistent with it.", "Coordinates of k are in the reciprocal axes of the conventional cell."], "values": {"band_gap_eV": 2.53, "gap_type": "indirect", "valence_top_at": "near k = (0.48, 0.45, −0.42)", "conduction_bottom_at": "Γ", "least_direct_gap_eV": 2.7, "least_direct_gap_at": "near k = (0.01, 0.39, 0.48)", "band_gap_with_spin_orbit_eV": 2.53, "least_direct_gap_with_spin_orbit_eV": 2.7}, "structure": {"cell": {"a": 6.561, "b": 3.779, "c": 10.748, "beta": 97.94}, "sites": [["Ti", "2e", 0.0485, 0.25, 0.3951], ["Ti", "2e", 0.1942, 0.25, 0.0649], ["Ti", "2e", 0.7497, 0.25, 0.156], ["Sn", "2e", 0.5007, 0.25, 0.6385], ["O", "2e", 0.0688, 0.25, 0.2169], ["O", "2e", 0.2397, 0.25, 0.8818], ["O", "2e", 0.3422, 0.25, 0.4505], ["O", "2e", 0.458, 0.25, 0.1235], ["O", "2e", 0.7484, 0.25, 0.3271], ["O", "2e", 0.8567, 0.25, 0.9806], ["O", "2e", 0.9684, 0.25, 0.5727]], "relaxed_in": "r²SCAN", "starting_structure": "a guess, made by putting other elements into another crystal's structure, and relaxing or resizing it with learned potentials"}, "ground_state": {"method": "r²SCAN", "program": "dft", "energy_above_hull_meV_per_atom": 36, "band_gap_eV": 1.67, "band_gap_with_spin_orbit_eV": 1.67, "magnetic_order": "none"}, "run_times": {"this_property": ["HSE06 single point with band energies, 2 runs (22 atoms): 24 s (18 k-points, bands at 2 k-points) and 36 s (36 k-points, bands at 6 k-points) on 16 vCPUs.", "HSE06+SOC single point with band energies (22 atoms, 18 k-points, bands at 2 k-points): 1.8 min on 32 vCPUs (AMD EPYC).", "Together these used 73 vCPU-minutes."]}}